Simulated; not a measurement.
{"series": "Local modes of C_O–Mg_Hf(+2) across hosts", "what_changes": "the host", "about": "These values are gathered from the members' own records, and the series may have further members that aren't given here. A pair of members is compared in the methods that have both. The methods disagree on it if two put it in opposite orders, each by more than any stated margin, and it's otherwise too close to tell if one is within that margin. Signs are counted likewise. A percentage is null where the mean size is within the margin. Agreement between methods doesn't show that they're right.", "quantities": [{"quantity": "the harmonic wavenumber of the highest local vibrational mode of the defect's light atoms and their neighbours, in cm⁻¹", "methods_and_checks": ["Plane-wave PAW DFT in VASP, by finite displacements, in cells of 64 to 224 sites. Each method relaxes the defect itself, on one fixed lattice. A mode counts as local only outside the host's phonon bands, so a defect with none may still vibrate faster than one whose mode lies in a gap between them. Another method's value is for the mode that is highest in r²SCAN, though it may not be that method's own highest. It's r²SCAN's value times their ratio, which may be from a smaller cell or fewer k-points. A small v is a vacancy. For modes of heavier atoms, r²SCAN passed a check against 45 measured lines in semiconductors, with none in an oxide. It found no mode for one. Its harmonic values of the rest were 2.0% off on average and 9% at worst, and its changes between defects in one host were 8% off, with the right sign in 269 of the 270 that were over 3%. HSE06 was about 2% off, and PBEsol and RPBE 3 to 4% too low."], "members": [{"member": "Hf₀.₅Zr₀.₅O₂ in hafnia's polar orthorhombic form, with Hf and Zr in alternate (001) planes", "note": "In r²SCAN it lies 68% above the host's phonon bands. The light atom with the largest share is C (61%), which is nearest to O at 1.30 Å and O at 1.32 Å.", "r²SCAN": 1317.0, "HSE06": 1384.0, "PBEsol": 1293.0, "RPBE": 1279.0}, {"member": "monoclinic HfO₂", "note": "In r²SCAN it lies 56% above the host's phonon bands. The light atom with the largest share is C (60%), which is nearest to O at 1.31 Å and O at 1.33 Å.", "r²SCAN": 1283.0, "HSE06": 1352.0, "PBEsol": 1252.0, "RPBE": 1260.0}, {"member": "polar orthorhombic HfO₂", "note": "In r²SCAN it lies 67% above the host's phonon bands. The light atom with the largest share is C (62%), which is nearest to O at 1.30 Å and O at 1.32 Å.", "r²SCAN": 1312.0, "HSE06": 1378.0, "PBEsol": 1288.0, "RPBE": 1278.0}], "agreement": {"margin": 10.0, "all methods": {"on_each_member's_sign": {"agree": 3, "disagree": 0}, "on_each_pair's_order": {"agree": 2, "disagree": 0, "too_close_to_tell": 1}}, "HSE06 against r²SCAN": {"on_each_member's_sign": {"agree": 3, "disagree": 0}, "on_each_pair's_order": {"agree": 2, "disagree": 0, "too_close_to_tell": 1}, "mean_difference": 67.3, "mean_absolute_difference_as_percent_of_the_mean_size": 5.2, "mean_absolute_difference_in_changes_between_members_as_percent_of_their_mean_size": 8.8}, "PBEsol against r²SCAN": {"on_each_member's_sign": {"agree": 3, "disagree": 0}, "on_each_pair's_order": {"agree": 2, "disagree": 0, "too_close_to_tell": 1}, "mean_difference": -26.3, "mean_absolute_difference_as_percent_of_the_mean_size": 2.0, "mean_absolute_difference_in_changes_between_members_as_percent_of_their_mean_size": 20.6}, "RPBE against r²SCAN": {"on_each_member's_sign": {"agree": 3, "disagree": 0}, "on_each_pair's_order": {"agree": 2, "disagree": 0, "too_close_to_tell": 1}, "mean_difference": -31.7, "mean_absolute_difference_as_percent_of_the_mean_size": 2.4, "mean_absolute_difference_in_changes_between_members_as_percent_of_their_mean_size": 44.1}}}]}